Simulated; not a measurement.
{"formula": "Zr5InSn3", "space_group": "P6_3/mcm", "property": "plasma frequency and Fermi velocity", "method": {"name": "r²SCAN", "program": "The DFT code and BoltzTraP2 26.3.1", "known_error": "In our tests on 28 metals, its plasma frequencies missed the measured ones by 13% in the median and were mostly too high, most of all in the magnets Fe and FeSn, at 1.7 and 2.6 times the measured."}, "notes": ["BoltzTraP2 interpolated the bands from 768 irreducible k-points. The sums over the Fermi surface are at 300 K, without spin–orbit coupling. The plasma frequency is Drude's, unscreened. All electrons are taken to have one mean free path λ, which isn't calculated. Correlations that make electrons heavier are left out."], "values": {"plasma_frequency_eV": 2.57, "rms_fermi_velocity_1e5_m_per_s": 3.03, "resistivity_times_mean_free_path_1e-16_ohm_m2": 24.7, "lowest_plasma_frequency_eV": 1.92, "highest_plasma_frequency_eV": 3.52, "resistivity_times_mean_free_path_along_best_axis_1e-16_ohm_m2": 15.0, "resistivity_times_mean_free_path_along_worst_axis_1e-16_ohm_m2": 36.5}, "structure": {"cell": {"a": 8.799, "c": 5.961}, "sites": [["Zr", "4d", "1/3", "2/3", 0], ["Zr", "6g", 0.2808, 0, 0.25], ["In", "2b", 0, 0, 0], ["Sn", "6g", 0.6169, 0, 0.25]], "relaxed_in": "r²SCAN", "starting_structure": "a guess, made by putting other elements into another crystal's structure, and relaxing or resizing it with learned potentials"}, "ground_state": {"method": "r²SCAN", "program": "dft", "energy_above_hull_meV_per_atom": 0, "magnetic_order": "none"}, "notes_on_the_results": {"notes": ["The plasma frequency is 1.92 eV in the ab plane and 3.52 along c, with a root mean square of 2.57. On their own k-mesh, these sums have 0.61 states per eV and atom at the Fermi level.", "The resistivity times λ is 36.5 × 10⁻¹⁶ Ω m² in the ab plane and 15.0 along c, with a harmonic mean of 24.7."]}, "run_times": {"this_property": ["r²SCAN single point with band energies, 9 runs (18 atoms, 175 k-points): from 12 s (bands at 30 k-points) to 73 s (bands at 768 k-points) on 16 vCPUs, summing to 5.9 min.", "BoltzTraP2, band interpolation and Boltzmann transport, 5 runs (18 atoms, 10 bands): from 3 s (30 irreducible k-points) to 7 s (768 irreducible k-points) on 4 vCPUs (Intel Xeon), summing to 20 s.", "Together these used 95 vCPU-minutes."]}}